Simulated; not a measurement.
{"formula": "K4Ru2OBr10", "space_group": "I4/mmm", "property": "orbital make-up of the electronic states", "method": {"name": "r²SCAN+rVV10, with Löwdin's projections of the states", "program": "our DFT code", "known_error": "In our tests on 61 crystals, our DFT code and VASP agreed within 0.05 eV on a centre and 1 point on a share nine times in ten, but another choice of orbitals often changes a share by 10 to 60% of itself, and typically moves a centre by 0.1 eV, or by 0.3 for an early metal's d and 0.7 for a metal's p."}, "notes": ["Our DFT code projects the states on free atoms' orbitals, made orthogonal by Löwdin's method, and our own script averages over energy, so counts and shares are approximate.", "A shell's centre is the mean energy of the middle 80% of its filled states, over all its element's atoms, and its marks are the means around their 10% and 90% points. Its count includes its share of the bonds, so a formally empty shell has one too.", "What a shell has below the lowest energy that is counted, as in the 2s bands of N, O and F, is left out, so its count can be short.", "Energies are from the valence-band top, and states are counted down to −12 eV, or −17 for K 3p. A shell may have gaps between its marks, so its centre is a mean and needn't be a level. Weight in a distant band can pull a mark far out, and the centre too.", "The shares of the highest filled and the lowest empty state are means over any states that are degenerate with them. Those within 0.3 eV can differ, since a flatter band nearby can outweigh that state.", "The rest of the states lies in shells that aren't named, such as most elements' outer s, or in no orbital, as between the atoms. Most metals' empty p shells aren't projected on, so their neighbours' counts and shares take in part of that weight.", "These states are calculated without spin–orbit coupling, which would split Br 4p."], "caution": "The crystal's structure or ground state is in some doubt; see the notes after the results.", "structure": {"cell": {"a": 7.461, "c": 17.485}, "sites": [["K", "4c", 0, 0.5, 0], ["K", "4d", 0, 0.5, 0.25], ["Ru", "4e", 0, 0, 0.1022], ["O", "2a", 0, 0, 0], ["Br", "4e", 0, 0, 0.2444], ["Br", "16m", 0.2395, 0.2395, 0.1125]], "relaxed_in": "r²SCAN+rVV10", "starting_structure": "a guess, made by putting other elements into another crystal's structure, and relaxing or resizing it with learned potentials"}, "values": {"filled_shells": {"K 3p": {"electrons_per_atom": 6.0, "centre_eV": -12.46, "lower_mark_eV": -12.6, "upper_mark_eV": -12.3}, "Ru 4d": {"electrons_per_atom": 6.4, "centre_eV": -2.5, "lower_mark_eV": -5.8, "upper_mark_eV": -0.2}, "O 2p": {"electrons_per_atom": 4.5, "centre_eV": -6.21, "lower_mark_eV": -8.0, "upper_mark_eV": -3.0}, "Br 4p": {"electrons_per_atom": 5.4, "centre_eV": -1.92, "lower_mark_eV": -3.6, "upper_mark_eV": -0.5}}, "shares_within_0.3_eV_of_the_valence_band_top_percent": {"Br 4p": 55, "Ru 4d": 44, "the rest": 1}, "shares_within_0.3_eV_of_the_conduction_band_bottom_percent": {"Ru 4d": 61, "O 2p": 23, "Br 4p": 14, "the rest": 2}, "shares_of_the_highest_filled_state_percent": {"Ru 4d": 55, "Br 4p": 44, "the rest": 1}, "shares_of_the_lowest_empty_state_percent": {"Ru 4d": 62, "O 2p": 24, "Br 4p": 11, "the rest": 3}}, "ground_state": {"method": "r²SCAN+rVV10", "program": "our DFT code", "energy_above_hull_meV_per_atom": 2, "magnetic_order": "none"}, "notes_on_the_results": {"notes": ["The highest energy at which K 3p holds most of the states is −12.20 eV, and the next band begins 4.20 eV above that.", "The remaining notes are on the crystal's structure and ground state.", "At its size, the gap in r²SCAN+rVV10 is typically 20 to 40% too narrow, by our tests, and can be under half the real one."]}, "run_times": {"this_property": ["Our DFT code, r²SCAN+rVV10 single point with density of states (17 atoms, 5×5×5 k-mesh, 8×8×8 k-mesh for the density of states): 25 s on 16 vCPUs (AMD EPYC)."]}}